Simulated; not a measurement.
{"series": "Thermal ALD on tetragonal MoSi₂(112) with SiH3Cl", "what_changes": "the metal's precursor", "about": "These values are gathered from the members' own records, and the series may have further members that aren't given here. A pair of members is compared in the methods that have both. The methods disagree on it if two put it in opposite orders, each by more than any stated margin, and it's otherwise too close to tell if one is within that margin. Signs are counted likewise. A percentage is null where the mean size is within the margin. Agreement between methods doesn't show that they're right.", "quantities": [{"quantity": "the lowest temperature at which the film grows, limited or not, in K", "methods_and_checks": ["Our own mean-field simulations of thermal ALD on one face of the film, every 25 °C from 50 to 650 °C, with rate constants from plane-wave DFT: rev-vdW-DF2's structures and vibrations, and each functional's single points. Doses are 10 Pa of the precursor for 2 s and 100 Pa of each co-reactant for 10 s. optB88-vdW is close kin to rev-vdW-DF2, and RPBE has no dispersion, which can give a molecule a false barrier to landing. The model has only the film's own surface and buries free carbon only where a quantity says so, so it can miss the decomposition that ends a real window. It assumes that by-products never return, so that an uphill cycle can run, that a dose of Si or B limits itself, and that just one layer of a compound film can react in a cycle, and mixes freely. It also assumes that H and a co-reactant's own species don't crowd the precursor's, though in DFT's layers they do. Many windows rest on that, so a note gives rev-vdW-DF2's value with shared crowding where it differs. Each cycle has its own list of steps, whose choice can change a carbon-bearing precursor's growth hundreds of times, and decide whether there is any. A full layer can jam, since a step's products need their whole size in it, which can give a false lack of growth. Growth can be very sensitive to those sizes: making one residue 7% smaller cut one cycle's a hundredfold, and giving fragments that differ only in H their own sizes, in place of one, moved some onsets by over 200 K, in several functionals alike. Growth counts as the film's where it's near its composition, the precursor doesn't go on depositing with its residues, and no one foreign solid stays favoured, with over one atom a nm² of its foreign elements on the face, through all the doses (in unlimited growth, the precursor's) of the last cycle, or of most of the last ones where they swing. One usually is after some dose, so a real film may be impure. Growth doesn't count as self-limited where a longer dose of the precursor, or of a co-reactant with Al or Zn, was found to raise the deposit steeply, to several layers. All four functionals put every checked deposition from a halide, a carbonyl or RuO4 too far uphill, by about half of its enthalpy's mean size, so a lack of growth, or etching, may be false even where they agree. This model missed our pass mark against published processes (70% of each outcome right, and temperatures within 50 K, better than guessing their median and 75% in order). So did an earlier version, whose cases guided its changes. It ran at its own doses, on flat faces, and is fitted to no case, but wasn't built blind to any. Growth counted, self-limited or not, at any temperature that the paper tried, unless one foreign solid stayed favoured. The figures are rev-vdW-DF2's. Its new cases are too few for a pass. Of 6 processes that grew the metal, it grew it in 3, but all of those are just old cases with one more dose. In 6 that grew an oxide or a nitride, it grew no metal, but nothing else either. For 7 precursors, its temperatures of decomposition were a mean 219 K from the published ones (42% of the absolute temperature; +162 K with its sign), or 120 K (23%; +40 K) if their carbon can become graphite, against 85 K for guessing their median. Many of the published ones are only upper bounds, and one is disputed. On the old cases, which are no test of the changes, it grew the metal in 19 of the 24 that did (RPBE in 4, and rev-vdW-DF2 in 2 if every adsorbate crowds every other), and wrongly in 3 of the 11 that didn't. It was off by 78 K (16%; +58 K) in 18 lowest reported temperatures of growth, against 47 K for guessing, and by 267 K (50%; +255 K) in 8 of decomposition, or 126 K (24%; +37 K) with graphite, against 86 K. Temperatures outside 50 to 650 °C count as those ends, and without graphite 9 of the 15 precursors didn't decompose below 650 °C. Most of the processes that grew the metal burn the ligands of Ru, Rh or Ir, and none confirms the model's growth from a chloride, or of a silicide or an aluminide. The model also missed our pass mark on published processes for Co, Cu, Ni, Pt, W and four nitrides, with no silicide or aluminide among them. They were listed beforehand, but the model was then changed after runs on closely related cycles, and a few weren't calculated. In rev-vdW-DF2 it grew the metal in 13 of 15 that did (7 if every adsorbate crowds every other, and 4 in RPBE), though two of those were only a Cu precursor's own decomposition. The count stayed at 13 until more of nitrogen's steps were added, which made it 14, but that came after these results had been seen, so the gain is no test. It grew the metal in just 2 of 12 more that had been set aside as poorer tests. It grew a conducting nitride in 2 of 10 that did, and only from 450 °C. Of 28 that gave an oxide, another nitride or nothing, it wrongly grew the conductor in 11 (4 with that crowding), and nothing in 14. With O₂ or O₃ as the only co-reactant, all 12 processes of Co, Cu, Ni and W really gave oxides, but it gave the metal in 7. It was off by a mean 122 K (23% of the absolute temperature; +89 K with its sign) in 11 lowest reported temperatures of growth, most of all on the nitrides, against 79 K for guessing their median. In 11 temperatures of decomposition, many only bounds and none on Cu or Ni, it was off by 264 K (51%; +264 K), or 135 K (26%; +84 K) with graphite, against 66 K. Those figures count as 650 °C the 2 that didn't grow below that, and the 7 that didn't decompose (1 with graphite)."], "members": [{"member": "Mo((CH3)3CN)2(N(CH3)2)2", "note": "None up to 923 K in rev-vdW-DF2, r²SCAN+rVV10, optB88-vdW and RPBE. Any metal from the precursor by itself grows at this compound face's rates, though it would soon cover the face, so such growth may be false. The precursor's carbon has no sink in the model's main runs, so any that stays shuts the face, and limits the growth by assumption. A lack of deposition by the precursor alone, or a window's upper end, is therefore no sign that it's stable. In the other limit, if its carbon can also become graphite with no barrier, which may be too easy, the precursor alone first goes on depositing at 500 °C in rev-vdW-DF2. Only bare C atoms and chains become graphite, so any other fragments can jam the face, and delay that by over 100 K. Near or below the simulated amounts of N* and Si*, DFT's layers rebuild the face or react, so their saturation is unsure, and a real face may go on reacting."}, {"member": "Mo(C6H6)2", "note": "None up to 923 K in RPBE. With shared crowding, none. The cycles already deposit from 573 K in rev-vdW-DF2 (solid SiC), 623 K in r²SCAN+rVV10 (solid SiC) and 573 K in optB88-vdW (solid SiC), and only the favouring of that solid keeps this from counting. How much of it would form wasn't calculated. At 400 °C rev-vdW-DF2 favours solid SiC after Mo(C6H6)2, by 0.67 eV an atom. The model keeps such atoms on top, for another dose to remove, so a real film may be less pure, or that solid. Any metal from the precursor by itself grows at this compound face's rates, though it would soon cover the face, so such growth may be false. The precursor's carbon has no sink in the model's main runs, so any that stays shuts the face, and limits the growth by assumption. A lack of deposition by the precursor alone, or a window's upper end, is therefore no sign that it's stable. In the other limit, if its carbon can also become graphite with no barrier, which may be too easy, the precursor alone still stops up to 650 °C in rev-vdW-DF2. Other residues, or fragments that don't reach bare C, can still shut the face, so that is no sign of stability either. Near or below the simulated amounts of Si*, DFT's layers rebuild the face or react, so their saturation is unsure, and a real face may go on reacting.", "rev-vdW-DF2": 648.0, "r²SCAN+rVV10": 698.0, "optB88-vdW": 648.0}, {"member": "Mo(CO)6", "note": "None up to 923 K in rev-vdW-DF2, r²SCAN+rVV10, optB88-vdW and RPBE. The precursor's carbon has no sink in the model's main runs, so any that stays shuts the face, and limits the growth by assumption. A lack of deposition by the precursor alone, or a window's upper end, is therefore no sign that it's stable. In the other limit, if its carbon can also become graphite with no barrier, which may be too easy, the precursor alone still stops up to 650 °C in rev-vdW-DF2. Other residues, or fragments that don't reach bare C, can still shut the face, so that is no sign of stability either. Near or below the simulated amounts of Si*, DFT's layers rebuild the face or react, so their saturation is unsure, and a real face may go on reacting."}, {"member": "Mo(N(CH3)2)4", "note": "None up to 923 K in rev-vdW-DF2, r²SCAN+rVV10, optB88-vdW and RPBE. Any metal from the precursor by itself grows at this compound face's rates, though it would soon cover the face, so such growth may be false. The precursor's carbon has no sink in the model's main runs, so any that stays shuts the face, and limits the growth by assumption. A lack of deposition by the precursor alone, or a window's upper end, is therefore no sign that it's stable. In the other limit, if its carbon can also become graphite with no barrier, which may be too easy, the precursor alone first goes on depositing at 175 °C in rev-vdW-DF2. Only bare C atoms and chains become graphite, so any other fragments can jam the face, and delay that by over 100 K."}, {"member": "Mo(PF3)6", "note": "None up to 923 K in rev-vdW-DF2, r²SCAN+rVV10, optB88-vdW and RPBE. Near or below the simulated amounts of Si*, DFT's layers rebuild the face or react, so their saturation is unsure, and a real face may go on reacting."}, {"member": "MoBr4", "note": "None up to 923 K in RPBE. With shared crowding, 723 K. At 400 °C, in most or all of the last cycles, rev-vdW-DF2 favours solid MoBr2 after MoBr4, by 0.07 eV an atom. The model keeps such atoms on top, for another dose to remove, so a real film may be less pure, or that solid. Any metal from the precursor by itself grows at this compound face's rates, though it would soon cover the face, so such growth may be false. MoBr3 leaves as fast as its vapour pressure in the model allows at 400 °C in r²SCAN+rVV10. That rate is an upper bound, and the pressure can be several powers of ten off, so any etching, onset or end of growth there is unsure. At 400 °C in rev-vdW-DF2; 425 °C in optB88-vdW the cycles don't settle, but swing, and their mean is given. Such swings need the model's uniform layer, and may not be real. Up to 400 °C the film is etched as MoBr3 in only some functionals (400 °C in RPBE), so that may be their error. At 400 °C that gas's vapour pressure is about 1e-4 Pa in rev-vdW-DF2, 1e-5 Pa in r²SCAN+rVV10, 1e-4 Pa in optB88-vdW and 1e8 Pa in RPBE. In rev-vdW-DF2 at 350 to 400 °C a dose converts or removes nearly all of the main solid in the one layer within reach, so with a deeper reach it might go on.", "rev-vdW-DF2": 673.0, "r²SCAN+rVV10": 773.0, "optB88-vdW": 698.0}, {"member": "MoCl4", "note": "With shared crowding, 748 K. At 350 °C rev-vdW-DF2 favours solid MoCl2 after MoCl4, by 0.08 eV an atom. The model keeps such atoms on top, for another dose to remove, so a real film may be less pure, or that solid. In rev-vdW-DF2 at 300 to 400 °C a dose converts or removes nearly all of the main solid in the one layer within reach, so with a deeper reach it might go on. Near or below the simulated amounts of Si*, DFT's layers rebuild the face or react, so their saturation is unsure, and a real face may go on reacting.", "rev-vdW-DF2": 573.0, "r²SCAN+rVV10": 648.0, "optB88-vdW": 598.0, "RPBE": 923.0}, {"member": "MoCl5", "note": "None up to 923 K in rev-vdW-DF2, r²SCAN+rVV10, optB88-vdW and RPBE. In rev-vdW-DF2 at 200 to 400 °C a dose converts or removes nearly all of the main solid in the one layer within reach, so with a deeper reach it might go on. Near or below the simulated amounts of Cl* and Si*, DFT's layers rebuild the face or react, so their saturation is unsure, and a real face may go on reacting."}, {"member": "MoF5", "note": "None up to 923 K in RPBE. With shared crowding, 848 K. Any metal from the precursor by itself grows at this compound face's rates, though it would soon cover the face, so such growth may be false. MoF4 leaves as fast as its vapour pressure in the model allows at 100 to 175 °C in rev-vdW-DF2; 200 to 275 °C in r²SCAN+rVV10; 150 to 275 °C in optB88-vdW. That rate is an upper bound, and the pressure can be several powers of ten off, so any etching, onset or end of growth there is unsure. Growth counts as self-limited at 525 to 650 °C in rev-vdW-DF2; 425 to 650 °C in r²SCAN+rVV10; 425 to 650 °C in optB88-vdW, though it's unlimited at a lower temperature. Only thresholds tell the two apart, so it may still rise in step with the dose. At 450 °C in optB88-vdW the cycles don't settle, but swing, and their mean is given. Such swings need the model's uniform layer, and may not be real. Near or below the simulated amounts of F*, DFT's layers rebuild the face or react, so their saturation is unsure, and a real face may go on reacting.", "rev-vdW-DF2": 723.0, "r²SCAN+rVV10": 773.0, "optB88-vdW": 723.0}, {"member": "MoF6", "note": "None up to 923 K in RPBE. With shared crowding, 723 K. In rev-vdW-DF2 at 400 °C a dose converts or removes nearly all of the main solid in the one layer within reach, so with a deeper reach it might go on. Near or below the simulated amounts of F* and Si*, DFT's layers rebuild the face or react, so their saturation is unsure, and a real face may go on reacting.", "rev-vdW-DF2": 673.0, "r²SCAN+rVV10": 773.0, "optB88-vdW": 698.0}, {"member": "MoH2Cp2", "note": "None up to 923 K in rev-vdW-DF2, r²SCAN+rVV10, optB88-vdW and RPBE. The cycles already deposit from 923 K in rev-vdW-DF2 (solid SiC) and 873 K in optB88-vdW (solid SiC), and only the favouring of that solid keeps this from counting. How much of it would form wasn't calculated. Any metal from the precursor by itself grows at this compound face's rates, though it would soon cover the face, so such growth may be false. The precursor's carbon has no sink in the model's main runs, so any that stays shuts the face, and limits the growth by assumption. A lack of deposition by the precursor alone, or a window's upper end, is therefore no sign that it's stable. In the other limit, if its carbon can also become graphite with no barrier, which may be too easy, the precursor alone still stops up to 650 °C in rev-vdW-DF2. Other residues, or fragments that don't reach bare C, can still shut the face, so that is no sign of stability either. Near or below the simulated amounts of Si*, DFT's layers rebuild the face or react, so their saturation is unsure, and a real face may go on reacting."}, {"member": "MoI4", "note": "None up to 923 K in rev-vdW-DF2, r²SCAN+rVV10, optB88-vdW and RPBE. Any metal from the precursor by itself grows at this compound face's rates, though it would soon cover the face, so such growth may be false. MoI3 leaves as fast as its vapour pressure in the model allows at 425 °C in r²SCAN+rVV10. That rate is an upper bound, and the pressure can be several powers of ten off, so any etching, onset or end of growth there is unsure. In rev-vdW-DF2 MoI4's dose is over 10,000 times its vapour pressure at 50 to 75 °C, so it would probably just condense there. The model doesn't let it, so any growth there may be false. At 375 to 400 °C in optB88-vdW the cycles don't settle, but swing, and their mean is given. Such swings need the model's uniform layer, and may not be real. In rev-vdW-DF2 at 325 to 400 °C a dose converts or removes nearly all of the main solid in the one layer within reach, so with a deeper reach it might go on."}, {"member": "MoO2Br2", "note": "None up to 923 K in rev-vdW-DF2, r²SCAN+rVV10, optB88-vdW and RPBE. The cycles already deposit from 848 K in rev-vdW-DF2 (solid SiO2) and 873 K in optB88-vdW (solid SiO2), and only the favouring of that solid keeps this from counting. How much of it would form wasn't calculated. SiO leaves as fast as its vapour pressure in the model allows at 550 to 650 °C in rev-vdW-DF2; 550 to 650 °C in optB88-vdW; 425 to 475 °C in RPBE. That rate is an upper bound, and the pressure can be several powers of ten off, so any etching, onset or end of growth there is unsure. Near or below the simulated amounts of O* and Si*, DFT's layers rebuild the face or react, so their saturation is unsure, and a real face may go on reacting."}, {"member": "MoO2Cl2", "note": "None up to 923 K in rev-vdW-DF2, r²SCAN+rVV10, optB88-vdW and RPBE. The cycles already deposit from 848 K in rev-vdW-DF2 (solid SiO2) and 873 K in optB88-vdW (solid SiO2), and only the favouring of that solid keeps this from counting. How much of it would form wasn't calculated. SiO leaves as fast as its vapour pressure in the model allows at 550 to 650 °C in rev-vdW-DF2; 550 to 650 °C in optB88-vdW; 425 to 500 °C in RPBE. That rate is an upper bound, and the pressure can be several powers of ten off, so any etching, onset or end of growth there is unsure. Near or below the simulated amounts of O* and Si*, DFT's layers rebuild the face or react, so their saturation is unsure, and a real face may go on reacting."}, {"member": "MoOCl4", "note": "None up to 923 K in rev-vdW-DF2, r²SCAN+rVV10, optB88-vdW and RPBE. The cycles already deposit from 848 K in rev-vdW-DF2 (solid SiO2) and 873 K in optB88-vdW (solid SiO2), and only the favouring of that solid keeps this from counting. How much of it would form wasn't calculated. SiO leaves as fast as its vapour pressure in the model allows at 550 to 650 °C in rev-vdW-DF2; 550 to 650 °C in optB88-vdW; 425 to 475 °C in RPBE. That rate is an upper bound, and the pressure can be several powers of ten off, so any etching, onset or end of growth there is unsure. Up to 400 °C the film is etched as MoOCl3 in only some functionals (175 to 400 °C in RPBE), so that may be their error. Near or below the simulated amounts of Cl*, O* and Si*, DFT's layers rebuild the face or react, so their saturation is unsure, and a real face may go on reacting."}], "agreement": {"margin": 25.0, "all methods but RPBE": {"on_each_member's_sign": {"agree": 5, "disagree": 0}, "on_each_pair's_order": {"agree": 5, "disagree": 0, "too_close_to_tell": 5}}, "all methods": {"on_each_member's_sign": {"agree": 5, "disagree": 0}, "on_each_pair's_order": {"agree": 5, "disagree": 0, "too_close_to_tell": 5}}, "r²SCAN+rVV10 against rev-vdW-DF2": {"on_each_member's_sign": {"agree": 5, "disagree": 0}, "on_each_pair's_order": {"agree": 5, "disagree": 0, "too_close_to_tell": 5}, "mean_difference": 75.0, "mean_absolute_difference_as_percent_of_the_mean_size": 11.4, "mean_absolute_difference_in_changes_between_members_as_percent_of_their_mean_size": 46.2}, "optB88-vdW against rev-vdW-DF2": {"on_each_member's_sign": {"agree": 5, "disagree": 0}, "on_each_pair's_order": {"agree": 5, "disagree": 0, "too_close_to_tell": 5}, "mean_difference": 15.0, "mean_absolute_difference_as_percent_of_the_mean_size": 2.3, "mean_absolute_difference_in_changes_between_members_as_percent_of_their_mean_size": 23.1}}}, {"quantity": "the lowest temperature at which the precursor by itself goes on depositing its metal, or a carbide, nitride, oxide or phosphide of it, in K", "methods_and_checks": ["Our own mean-field simulations of thermal ALD on one face of the film, every 25 °C from 50 to 650 °C, with rate constants from plane-wave DFT: rev-vdW-DF2's structures and vibrations, and each functional's single points. Doses are 10 Pa of the precursor for 2 s and 100 Pa of each co-reactant for 10 s. optB88-vdW is close kin to rev-vdW-DF2, and RPBE has no dispersion, which can give a molecule a false barrier to landing. The model has only the film's own surface and buries free carbon only where a quantity says so, so it can miss the decomposition that ends a real window. It assumes that by-products never return, so that an uphill cycle can run, that a dose of Si or B limits itself, and that just one layer of a compound film can react in a cycle, and mixes freely. It also assumes that H and a co-reactant's own species don't crowd the precursor's, though in DFT's layers they do. Many windows rest on that, so a note gives rev-vdW-DF2's value with shared crowding where it differs. Each cycle has its own list of steps, whose choice can change a carbon-bearing precursor's growth hundreds of times, and decide whether there is any. A full layer can jam, since a step's products need their whole size in it, which can give a false lack of growth. Growth can be very sensitive to those sizes: making one residue 7% smaller cut one cycle's a hundredfold, and giving fragments that differ only in H their own sizes, in place of one, moved some onsets by over 200 K, in several functionals alike. Growth counts as the film's where it's near its composition, the precursor doesn't go on depositing with its residues, and no one foreign solid stays favoured, with over one atom a nm² of its foreign elements on the face, through all the doses (in unlimited growth, the precursor's) of the last cycle, or of most of the last ones where they swing. One usually is after some dose, so a real film may be impure. Growth doesn't count as self-limited where a longer dose of the precursor, or of a co-reactant with Al or Zn, was found to raise the deposit steeply, to several layers. All four functionals put every checked deposition from a halide, a carbonyl or RuO4 too far uphill, by about half of its enthalpy's mean size, so a lack of growth, or etching, may be false even where they agree. This model missed our pass mark against published processes (70% of each outcome right, and temperatures within 50 K, better than guessing their median and 75% in order). So did an earlier version, whose cases guided its changes. It ran at its own doses, on flat faces, and is fitted to no case, but wasn't built blind to any. Growth counted, self-limited or not, at any temperature that the paper tried, unless one foreign solid stayed favoured. The figures are rev-vdW-DF2's. Its new cases are too few for a pass. Of 6 processes that grew the metal, it grew it in 3, but all of those are just old cases with one more dose. In 6 that grew an oxide or a nitride, it grew no metal, but nothing else either. For 7 precursors, its temperatures of decomposition were a mean 219 K from the published ones (42% of the absolute temperature; +162 K with its sign), or 120 K (23%; +40 K) if their carbon can become graphite, against 85 K for guessing their median. Many of the published ones are only upper bounds, and one is disputed. On the old cases, which are no test of the changes, it grew the metal in 19 of the 24 that did (RPBE in 4, and rev-vdW-DF2 in 2 if every adsorbate crowds every other), and wrongly in 3 of the 11 that didn't. It was off by 78 K (16%; +58 K) in 18 lowest reported temperatures of growth, against 47 K for guessing, and by 267 K (50%; +255 K) in 8 of decomposition, or 126 K (24%; +37 K) with graphite, against 86 K. Temperatures outside 50 to 650 °C count as those ends, and without graphite 9 of the 15 precursors didn't decompose below 650 °C. Most of the processes that grew the metal burn the ligands of Ru, Rh or Ir, and none confirms the model's growth from a chloride, or of a silicide or an aluminide. The model also missed our pass mark on published processes for Co, Cu, Ni, Pt, W and four nitrides, with no silicide or aluminide among them. They were listed beforehand, but the model was then changed after runs on closely related cycles, and a few weren't calculated. In rev-vdW-DF2 it grew the metal in 13 of 15 that did (7 if every adsorbate crowds every other, and 4 in RPBE), though two of those were only a Cu precursor's own decomposition. The count stayed at 13 until more of nitrogen's steps were added, which made it 14, but that came after these results had been seen, so the gain is no test. It grew the metal in just 2 of 12 more that had been set aside as poorer tests. It grew a conducting nitride in 2 of 10 that did, and only from 450 °C. Of 28 that gave an oxide, another nitride or nothing, it wrongly grew the conductor in 11 (4 with that crowding), and nothing in 14. With O₂ or O₃ as the only co-reactant, all 12 processes of Co, Cu, Ni and W really gave oxides, but it gave the metal in 7. It was off by a mean 122 K (23% of the absolute temperature; +89 K with its sign) in 11 lowest reported temperatures of growth, most of all on the nitrides, against 79 K for guessing their median. In 11 temperatures of decomposition, many only bounds and none on Cu or Ni, it was off by 264 K (51%; +264 K), or 135 K (26%; +84 K) with graphite, against 66 K. Those figures count as 650 °C the 2 that didn't grow below that, and the 7 that didn't decompose (1 with graphite)."], "members": [{"member": "Mo((CH3)3CN)2(N(CH3)2)2", "note": "No temperature can be given in RPBE. With shared crowding, 573 K. Any metal from the precursor by itself grows at this compound face's rates, though it would soon cover the face, so such growth may be false. The precursor's carbon has no sink in the model's main runs, so any that stays shuts the face, and limits the growth by assumption. A lack of deposition by the precursor alone, or a window's upper end, is therefore no sign that it's stable. In the other limit, if its carbon can also become graphite with no barrier, which may be too easy, the precursor alone first goes on depositing at 500 °C in rev-vdW-DF2. Only bare C atoms and chains become graphite, so any other fragments can jam the face, and delay that by over 100 K. Near or below the simulated amounts of N*, DFT's layers rebuild the face or react, so their saturation is unsure, and a real face may go on reacting.", "rev-vdW-DF2": 773.0, "r²SCAN+rVV10": 523.0, "optB88-vdW": 798.0}, {"member": "Mo(C6H6)2", "note": "No temperature can be given in rev-vdW-DF2, r²SCAN+rVV10 and RPBE. Any metal from the precursor by itself grows at this compound face's rates, though it would soon cover the face, so such growth may be false. The precursor's carbon has no sink in the model's main runs, so any that stays shuts the face, and limits the growth by assumption. A lack of deposition by the precursor alone, or a window's upper end, is therefore no sign that it's stable. In the other limit, if its carbon can also become graphite with no barrier, which may be too easy, the precursor alone still stops up to 650 °C in rev-vdW-DF2. Other residues, or fragments that don't reach bare C, can still shut the face, so that is no sign of stability either.", "optB88-vdW": 923.0}, {"member": "Mo(CO)6", "note": "No temperature can be given in rev-vdW-DF2, r²SCAN+rVV10, optB88-vdW and RPBE. The precursor's carbon has no sink in the model's main runs, so any that stays shuts the face, and limits the growth by assumption. A lack of deposition by the precursor alone, or a window's upper end, is therefore no sign that it's stable. In the other limit, if its carbon can also become graphite with no barrier, which may be too easy, the precursor alone still stops up to 650 °C in rev-vdW-DF2. Other residues, or fragments that don't reach bare C, can still shut the face, so that is no sign of stability either."}, {"member": "Mo(N(CH3)2)4", "note": "No temperature can be given in RPBE. Any metal from the precursor by itself grows at this compound face's rates, though it would soon cover the face, so such growth may be false. The precursor's carbon has no sink in the model's main runs, so any that stays shuts the face, and limits the growth by assumption. A lack of deposition by the precursor alone, or a window's upper end, is therefore no sign that it's stable. In the other limit, if its carbon can also become graphite with no barrier, which may be too easy, the precursor alone first goes on depositing at 175 °C in rev-vdW-DF2. Only bare C atoms and chains become graphite, so any other fragments can jam the face, and delay that by over 100 K.", "rev-vdW-DF2": 448.0, "r²SCAN+rVV10": 498.0, "optB88-vdW": 448.0}, {"member": "Mo(PF3)6", "note": "None up to 923 K in rev-vdW-DF2, r²SCAN+rVV10, optB88-vdW and RPBE."}, {"member": "MoBr4", "note": "None up to 923 K in r²SCAN+rVV10. Any metal from the precursor by itself grows at this compound face's rates, though it would soon cover the face, so such growth may be false. MoBr3 leaves as fast as its vapour pressure in the model allows at 400 °C in r²SCAN+rVV10. That rate is an upper bound, and the pressure can be several powers of ten off, so any etching, onset or end of growth there is unsure.", "rev-vdW-DF2": 798.0, "optB88-vdW": 848.0, "RPBE": 923.0}, {"member": "MoCl4", "note": "None up to 923 K in rev-vdW-DF2, r²SCAN+rVV10, optB88-vdW and RPBE. "}, {"member": "MoCl5", "note": "None up to 923 K in rev-vdW-DF2, r²SCAN+rVV10, optB88-vdW and RPBE. Near or below the simulated amounts of Cl*, DFT's layers rebuild the face or react, so their saturation is unsure, and a real face may go on reacting."}, {"member": "MoF5", "note": "None up to 923 K in RPBE. Perhaps lower in rev-vdW-DF2 and optB88-vdW. Any metal from the precursor by itself grows at this compound face's rates, though it would soon cover the face, so such growth may be false. MoF4 leaves as fast as its vapour pressure in the model allows at 100 to 175 °C in rev-vdW-DF2; 200 to 275 °C in r²SCAN+rVV10; 150 to 275 °C in optB88-vdW. That rate is an upper bound, and the pressure can be several powers of ten off, so any etching, onset or end of growth there is unsure. Near or below the simulated amounts of F*, DFT's layers rebuild the face or react, so their saturation is unsure, and a real face may go on reacting.", "rev-vdW-DF2": 323.0, "r²SCAN+rVV10": 398.0, "optB88-vdW": 323.0}, {"member": "MoF6", "note": "None up to 923 K in rev-vdW-DF2, r²SCAN+rVV10, optB88-vdW and RPBE. Near or below the simulated amounts of F*, DFT's layers rebuild the face or react, so their saturation is unsure, and a real face may go on reacting."}, {"member": "MoH2Cp2", "note": "No temperature can be given in rev-vdW-DF2, r²SCAN+rVV10 and RPBE. Any metal from the precursor by itself grows at this compound face's rates, though it would soon cover the face, so such growth may be false. The precursor's carbon has no sink in the model's main runs, so any that stays shuts the face, and limits the growth by assumption. A lack of deposition by the precursor alone, or a window's upper end, is therefore no sign that it's stable. In the other limit, if its carbon can also become graphite with no barrier, which may be too easy, the precursor alone still stops up to 650 °C in rev-vdW-DF2. Other residues, or fragments that don't reach bare C, can still shut the face, so that is no sign of stability either.", "optB88-vdW": 898.0}, {"member": "MoI4", "note": "Any metal from the precursor by itself grows at this compound face's rates, though it would soon cover the face, so such growth may be false. MoI3 leaves as fast as its vapour pressure in the model allows at 425 °C in r²SCAN+rVV10. That rate is an upper bound, and the pressure can be several powers of ten off, so any etching, onset or end of growth there is unsure. In rev-vdW-DF2 MoI4's dose is over 10,000 times its vapour pressure at 50 to 75 °C, so it would probably just condense there. The model doesn't let it, so any growth there may be false.", "rev-vdW-DF2": 573.0, "r²SCAN+rVV10": 598.0, "optB88-vdW": 598.0, "RPBE": 573.0}, {"member": "MoO2Br2", "note": "None up to 923 K in rev-vdW-DF2, r²SCAN+rVV10, optB88-vdW and RPBE. SiO leaves as fast as its vapour pressure in the model allows at 550 °C in rev-vdW-DF2; 450 °C in RPBE. That rate is an upper bound, and the pressure can be several powers of ten off, so any etching, onset or end of growth there is unsure. Near or below the simulated amounts of O*, DFT's layers rebuild the face or react, so their saturation is unsure, and a real face may go on reacting."}, {"member": "MoO2Cl2", "note": "None up to 923 K in rev-vdW-DF2, r²SCAN+rVV10, optB88-vdW and RPBE. SiO leaves as fast as its vapour pressure in the model allows at 550 °C in rev-vdW-DF2. That rate is an upper bound, and the pressure can be several powers of ten off, so any etching, onset or end of growth there is unsure. Near or below the simulated amounts of O*, DFT's layers rebuild the face or react, so their saturation is unsure, and a real face may go on reacting."}, {"member": "MoOCl4", "note": "None up to 923 K in rev-vdW-DF2, r²SCAN+rVV10, optB88-vdW and RPBE. Near or below the simulated amounts of Cl* and O*, DFT's layers rebuild the face or react, so their saturation is unsure, and a real face may go on reacting."}], "agreement": {"margin": 25.0, "all methods but RPBE": {"on_each_member's_sign": {"agree": 5, "disagree": 0}, "on_each_pair's_order": {"agree": 7, "disagree": 1, "too_close_to_tell": 2}}, "all methods": {"on_each_member's_sign": {"agree": 5, "disagree": 0}, "on_each_pair's_order": {"agree": 7, "disagree": 1, "too_close_to_tell": 2}}, "rev-vdW-DF2 against optB88-vdW": {"on_each_member's_sign": {"agree": 5, "disagree": 0}, "on_each_pair's_order": {"agree": 9, "disagree": 0, "too_close_to_tell": 1}, "mean_difference": -20.0, "mean_absolute_difference_as_percent_of_the_mean_size": 3.3, "mean_absolute_difference_in_changes_between_members_as_percent_of_their_mean_size": 8.9}, "r²SCAN+rVV10 against optB88-vdW": {"on_each_member's_sign": {"agree": 4, "disagree": 0}, "on_each_pair's_order": {"agree": 4, "disagree": 1, "too_close_to_tell": 1}, "mean_difference": -37.5, "mean_absolute_difference_as_percent_of_the_mean_size": 18.5, "mean_absolute_difference_in_changes_between_members_as_percent_of_their_mean_size": 69.8}, "RPBE against optB88-vdW": {"on_each_member's_sign": {"agree": 2, "disagree": 0}, "on_each_pair's_order": {"agree": 1, "disagree": 0}, "mean_difference": 25.0, "mean_absolute_difference_as_percent_of_the_mean_size": 6.9, "mean_absolute_difference_in_changes_between_members_as_percent_of_their_mean_size": 40.0}}}, {"quantity": "the lowest temperature at which one dose of the precursor by itself leaves a C atom a nm² in broken ligands, in K", "methods_and_checks": ["Our own mean-field simulations of thermal ALD on one face of the film, every 25 °C from 50 to 650 °C, with rate constants from plane-wave DFT: rev-vdW-DF2's structures and vibrations, and each functional's single points. Doses are 10 Pa of the precursor for 2 s and 100 Pa of each co-reactant for 10 s. optB88-vdW is close kin to rev-vdW-DF2, and RPBE has no dispersion, which can give a molecule a false barrier to landing. The model has only the film's own surface and buries free carbon only where a quantity says so, so it can miss the decomposition that ends a real window. It assumes that by-products never return, so that an uphill cycle can run, that a dose of Si or B limits itself, and that just one layer of a compound film can react in a cycle, and mixes freely. It also assumes that H and a co-reactant's own species don't crowd the precursor's, though in DFT's layers they do. Many windows rest on that, so a note gives rev-vdW-DF2's value with shared crowding where it differs. Each cycle has its own list of steps, whose choice can change a carbon-bearing precursor's growth hundreds of times, and decide whether there is any. A full layer can jam, since a step's products need their whole size in it, which can give a false lack of growth. Growth can be very sensitive to those sizes: making one residue 7% smaller cut one cycle's a hundredfold, and giving fragments that differ only in H their own sizes, in place of one, moved some onsets by over 200 K, in several functionals alike. Growth counts as the film's where it's near its composition, the precursor doesn't go on depositing with its residues, and no one foreign solid stays favoured, with over one atom a nm² of its foreign elements on the face, through all the doses (in unlimited growth, the precursor's) of the last cycle, or of most of the last ones where they swing. One usually is after some dose, so a real film may be impure. Growth doesn't count as self-limited where a longer dose of the precursor, or of a co-reactant with Al or Zn, was found to raise the deposit steeply, to several layers. All four functionals put every checked deposition from a halide, a carbonyl or RuO4 too far uphill, by about half of its enthalpy's mean size, so a lack of growth, or etching, may be false even where they agree. This model missed our pass mark against published processes (70% of each outcome right, and temperatures within 50 K, better than guessing their median and 75% in order). So did an earlier version, whose cases guided its changes. It ran at its own doses, on flat faces, and is fitted to no case, but wasn't built blind to any. Growth counted, self-limited or not, at any temperature that the paper tried, unless one foreign solid stayed favoured. The figures are rev-vdW-DF2's. Its new cases are too few for a pass. Of 6 processes that grew the metal, it grew it in 3, but all of those are just old cases with one more dose. In 6 that grew an oxide or a nitride, it grew no metal, but nothing else either. For 7 precursors, its temperatures of decomposition were a mean 219 K from the published ones (42% of the absolute temperature; +162 K with its sign), or 120 K (23%; +40 K) if their carbon can become graphite, against 85 K for guessing their median. Many of the published ones are only upper bounds, and one is disputed. On the old cases, which are no test of the changes, it grew the metal in 19 of the 24 that did (RPBE in 4, and rev-vdW-DF2 in 2 if every adsorbate crowds every other), and wrongly in 3 of the 11 that didn't. It was off by 78 K (16%; +58 K) in 18 lowest reported temperatures of growth, against 47 K for guessing, and by 267 K (50%; +255 K) in 8 of decomposition, or 126 K (24%; +37 K) with graphite, against 86 K. Temperatures outside 50 to 650 °C count as those ends, and without graphite 9 of the 15 precursors didn't decompose below 650 °C. Most of the processes that grew the metal burn the ligands of Ru, Rh or Ir, and none confirms the model's growth from a chloride, or of a silicide or an aluminide. The model also missed our pass mark on published processes for Co, Cu, Ni, Pt, W and four nitrides, with no silicide or aluminide among them. They were listed beforehand, but the model was then changed after runs on closely related cycles, and a few weren't calculated. In rev-vdW-DF2 it grew the metal in 13 of 15 that did (7 if every adsorbate crowds every other, and 4 in RPBE), though two of those were only a Cu precursor's own decomposition. The count stayed at 13 until more of nitrogen's steps were added, which made it 14, but that came after these results had been seen, so the gain is no test. It grew the metal in just 2 of 12 more that had been set aside as poorer tests. It grew a conducting nitride in 2 of 10 that did, and only from 450 °C. Of 28 that gave an oxide, another nitride or nothing, it wrongly grew the conductor in 11 (4 with that crowding), and nothing in 14. With O₂ or O₃ as the only co-reactant, all 12 processes of Co, Cu, Ni and W really gave oxides, but it gave the metal in 7. It was off by a mean 122 K (23% of the absolute temperature; +89 K with its sign) in 11 lowest reported temperatures of growth, most of all on the nitrides, against 79 K for guessing their median. In 11 temperatures of decomposition, many only bounds and none on Cu or Ni, it was off by 264 K (51%; +264 K), or 135 K (26%; +84 K) with graphite, against 66 K. Those figures count as 650 °C the 2 that didn't grow below that, and the 7 that didn't decompose (1 with graphite)."], "members": [{"member": "Mo((CH3)3CN)2(N(CH3)2)2", "note": "None up to 923 K in rev-vdW-DF2, r²SCAN+rVV10, optB88-vdW and RPBE. Any metal from the precursor by itself grows at this compound face's rates, though it would soon cover the face, so such growth may be false. The precursor's carbon has no sink in the model's main runs, so any that stays shuts the face, and limits the growth by assumption. A lack of deposition by the precursor alone, or a window's upper end, is therefore no sign that it's stable. In the other limit, if its carbon can also become graphite with no barrier, which may be too easy, the precursor alone first goes on depositing at 500 °C in rev-vdW-DF2. Only bare C atoms and chains become graphite, so any other fragments can jam the face, and delay that by over 100 K. Near or below the simulated amounts of N*, DFT's layers rebuild the face or react, so their saturation is unsure, and a real face may go on reacting."}, {"member": "Mo(C6H6)2", "note": "None up to 923 K in RPBE. Perhaps lower in rev-vdW-DF2, r²SCAN+rVV10 and optB88-vdW. Any metal from the precursor by itself grows at this compound face's rates, though it would soon cover the face, so such growth may be false. The precursor's carbon has no sink in the model's main runs, so any that stays shuts the face, and limits the growth by assumption. A lack of deposition by the precursor alone, or a window's upper end, is therefore no sign that it's stable. In the other limit, if its carbon can also become graphite with no barrier, which may be too easy, the precursor alone still stops up to 650 °C in rev-vdW-DF2. Other residues, or fragments that don't reach bare C, can still shut the face, so that is no sign of stability either.", "rev-vdW-DF2": 323.0, "r²SCAN+rVV10": 323.0, "optB88-vdW": 323.0}, {"member": "Mo(CO)6", "note": "None up to 923 K in rev-vdW-DF2, r²SCAN+rVV10, optB88-vdW and RPBE. The precursor's carbon has no sink in the model's main runs, so any that stays shuts the face, and limits the growth by assumption. A lack of deposition by the precursor alone, or a window's upper end, is therefore no sign that it's stable. In the other limit, if its carbon can also become graphite with no barrier, which may be too easy, the precursor alone still stops up to 650 °C in rev-vdW-DF2. Other residues, or fragments that don't reach bare C, can still shut the face, so that is no sign of stability either."}, {"member": "Mo(N(CH3)2)4", "note": "None up to 923 K in RPBE. Perhaps lower in rev-vdW-DF2, r²SCAN+rVV10 and optB88-vdW. With shared crowding, none. Any metal from the precursor by itself grows at this compound face's rates, though it would soon cover the face, so such growth may be false. The precursor's carbon has no sink in the model's main runs, so any that stays shuts the face, and limits the growth by assumption. A lack of deposition by the precursor alone, or a window's upper end, is therefore no sign that it's stable. In the other limit, if its carbon can also become graphite with no barrier, which may be too easy, the precursor alone first goes on depositing at 175 °C in rev-vdW-DF2. Only bare C atoms and chains become graphite, so any other fragments can jam the face, and delay that by over 100 K.", "rev-vdW-DF2": 323.0, "r²SCAN+rVV10": 323.0, "optB88-vdW": 323.0}, {"member": "MoH2Cp2", "note": "None up to 923 K in RPBE. Perhaps lower in rev-vdW-DF2, r²SCAN+rVV10 and optB88-vdW. With shared crowding, 673 K. Any metal from the precursor by itself grows at this compound face's rates, though it would soon cover the face, so such growth may be false. The precursor's carbon has no sink in the model's main runs, so any that stays shuts the face, and limits the growth by assumption. A lack of deposition by the precursor alone, or a window's upper end, is therefore no sign that it's stable. In the other limit, if its carbon can also become graphite with no barrier, which may be too easy, the precursor alone still stops up to 650 °C in rev-vdW-DF2. Other residues, or fragments that don't reach bare C, can still shut the face, so that is no sign of stability either.", "rev-vdW-DF2": 323.0, "r²SCAN+rVV10": 323.0, "optB88-vdW": 323.0}], "agreement": {"margin": 25.0, "all methods": {"on_each_member's_sign": {"agree": 3, "disagree": 0}, "on_each_pair's_order": {"agree": 0, "disagree": 0, "too_close_to_tell": 3}}, "r²SCAN+rVV10 against rev-vdW-DF2": {"on_each_member's_sign": {"agree": 3, "disagree": 0}, "on_each_pair's_order": {"agree": 0, "disagree": 0, "too_close_to_tell": 3}, "mean_difference": 0.0, "mean_absolute_difference_as_percent_of_the_mean_size": 0.0, "mean_absolute_difference_in_changes_between_members_as_percent_of_their_mean_size": null}, "optB88-vdW against rev-vdW-DF2": {"on_each_member's_sign": {"agree": 3, "disagree": 0}, "on_each_pair's_order": {"agree": 0, "disagree": 0, "too_close_to_tell": 3}, "mean_difference": 0.0, "mean_absolute_difference_as_percent_of_the_mean_size": 0.0, "mean_absolute_difference_in_changes_between_members_as_percent_of_their_mean_size": null}}}, {"quantity": "the lowest temperature at which the precursor by itself goes on depositing if its carbon can also become graphite with no barrier, in K", "methods_and_checks": ["Our own mean-field simulations of thermal ALD on one face of the film, every 25 °C from 50 to 650 °C, with rate constants from plane-wave DFT: rev-vdW-DF2's structures and vibrations, and each functional's single points. Doses are 10 Pa of the precursor for 2 s and 100 Pa of each co-reactant for 10 s. optB88-vdW is close kin to rev-vdW-DF2, and RPBE has no dispersion, which can give a molecule a false barrier to landing. The model has only the film's own surface and buries free carbon only where a quantity says so, so it can miss the decomposition that ends a real window. It assumes that by-products never return, so that an uphill cycle can run, that a dose of Si or B limits itself, and that just one layer of a compound film can react in a cycle, and mixes freely. It also assumes that H and a co-reactant's own species don't crowd the precursor's, though in DFT's layers they do. Many windows rest on that, so a note gives rev-vdW-DF2's value with shared crowding where it differs. Each cycle has its own list of steps, whose choice can change a carbon-bearing precursor's growth hundreds of times, and decide whether there is any. A full layer can jam, since a step's products need their whole size in it, which can give a false lack of growth. Growth can be very sensitive to those sizes: making one residue 7% smaller cut one cycle's a hundredfold, and giving fragments that differ only in H their own sizes, in place of one, moved some onsets by over 200 K, in several functionals alike. Growth counts as the film's where it's near its composition, the precursor doesn't go on depositing with its residues, and no one foreign solid stays favoured, with over one atom a nm² of its foreign elements on the face, through all the doses (in unlimited growth, the precursor's) of the last cycle, or of most of the last ones where they swing. One usually is after some dose, so a real film may be impure. Growth doesn't count as self-limited where a longer dose of the precursor, or of a co-reactant with Al or Zn, was found to raise the deposit steeply, to several layers. All four functionals put every checked deposition from a halide, a carbonyl or RuO4 too far uphill, by about half of its enthalpy's mean size, so a lack of growth, or etching, may be false even where they agree. This model missed our pass mark against published processes (70% of each outcome right, and temperatures within 50 K, better than guessing their median and 75% in order). So did an earlier version, whose cases guided its changes. It ran at its own doses, on flat faces, and is fitted to no case, but wasn't built blind to any. Growth counted, self-limited or not, at any temperature that the paper tried, unless one foreign solid stayed favoured. The figures are rev-vdW-DF2's. Its new cases are too few for a pass. Of 6 processes that grew the metal, it grew it in 3, but all of those are just old cases with one more dose. In 6 that grew an oxide or a nitride, it grew no metal, but nothing else either. For 7 precursors, its temperatures of decomposition were a mean 219 K from the published ones (42% of the absolute temperature; +162 K with its sign), or 120 K (23%; +40 K) if their carbon can become graphite, against 85 K for guessing their median. Many of the published ones are only upper bounds, and one is disputed. On the old cases, which are no test of the changes, it grew the metal in 19 of the 24 that did (RPBE in 4, and rev-vdW-DF2 in 2 if every adsorbate crowds every other), and wrongly in 3 of the 11 that didn't. It was off by 78 K (16%; +58 K) in 18 lowest reported temperatures of growth, against 47 K for guessing, and by 267 K (50%; +255 K) in 8 of decomposition, or 126 K (24%; +37 K) with graphite, against 86 K. Temperatures outside 50 to 650 °C count as those ends, and without graphite 9 of the 15 precursors didn't decompose below 650 °C. Most of the processes that grew the metal burn the ligands of Ru, Rh or Ir, and none confirms the model's growth from a chloride, or of a silicide or an aluminide. The model also missed our pass mark on published processes for Co, Cu, Ni, Pt, W and four nitrides, with no silicide or aluminide among them. They were listed beforehand, but the model was then changed after runs on closely related cycles, and a few weren't calculated. In rev-vdW-DF2 it grew the metal in 13 of 15 that did (7 if every adsorbate crowds every other, and 4 in RPBE), though two of those were only a Cu precursor's own decomposition. The count stayed at 13 until more of nitrogen's steps were added, which made it 14, but that came after these results had been seen, so the gain is no test. It grew the metal in just 2 of 12 more that had been set aside as poorer tests. It grew a conducting nitride in 2 of 10 that did, and only from 450 °C. Of 28 that gave an oxide, another nitride or nothing, it wrongly grew the conductor in 11 (4 with that crowding), and nothing in 14. With O₂ or O₃ as the only co-reactant, all 12 processes of Co, Cu, Ni and W really gave oxides, but it gave the metal in 7. It was off by a mean 122 K (23% of the absolute temperature; +89 K with its sign) in 11 lowest reported temperatures of growth, most of all on the nitrides, against 79 K for guessing their median. In 11 temperatures of decomposition, many only bounds and none on Cu or Ni, it was off by 264 K (51%; +264 K), or 135 K (26%; +84 K) with graphite, against 66 K. Those figures count as 650 °C the 2 that didn't grow below that, and the 7 that didn't decompose (1 with graphite)."], "members": [{"member": "Mo((CH3)3CN)2(N(CH3)2)2", "note": "No temperature can be given in RPBE. With shared crowding, 573 K. Any metal from the precursor by itself grows at this compound face's rates, though it would soon cover the face, so such growth may be false. The precursor's carbon has no sink in the model's main runs, so any that stays shuts the face, and limits the growth by assumption. A lack of deposition by the precursor alone, or a window's upper end, is therefore no sign that it's stable. In the other limit, if its carbon can also become graphite with no barrier, which may be too easy, the precursor alone first goes on depositing at 500 °C in rev-vdW-DF2. Only bare C atoms and chains become graphite, so any other fragments can jam the face, and delay that by over 100 K. Near or below the simulated amounts of N*, DFT's layers rebuild the face or react, so their saturation is unsure, and a real face may go on reacting.", "rev-vdW-DF2": 773.0, "r²SCAN+rVV10": 523.0, "optB88-vdW": 798.0}, {"member": "Mo(C6H6)2", "note": "No temperature can be given in rev-vdW-DF2, r²SCAN+rVV10 and RPBE. With shared crowding, 923 K. Any metal from the precursor by itself grows at this compound face's rates, though it would soon cover the face, so such growth may be false. The precursor's carbon has no sink in the model's main runs, so any that stays shuts the face, and limits the growth by assumption. A lack of deposition by the precursor alone, or a window's upper end, is therefore no sign that it's stable. In the other limit, if its carbon can also become graphite with no barrier, which may be too easy, the precursor alone still stops up to 650 °C in rev-vdW-DF2. Other residues, or fragments that don't reach bare C, can still shut the face, so that is no sign of stability either.", "optB88-vdW": 923.0}, {"member": "Mo(CO)6", "note": "No temperature can be given in rev-vdW-DF2, r²SCAN+rVV10, optB88-vdW and RPBE. The precursor's carbon has no sink in the model's main runs, so any that stays shuts the face, and limits the growth by assumption. A lack of deposition by the precursor alone, or a window's upper end, is therefore no sign that it's stable. In the other limit, if its carbon can also become graphite with no barrier, which may be too easy, the precursor alone still stops up to 650 °C in rev-vdW-DF2. Other residues, or fragments that don't reach bare C, can still shut the face, so that is no sign of stability either."}, {"member": "Mo(N(CH3)2)4", "note": "No temperature can be given in RPBE. Any metal from the precursor by itself grows at this compound face's rates, though it would soon cover the face, so such growth may be false. The precursor's carbon has no sink in the model's main runs, so any that stays shuts the face, and limits the growth by assumption. A lack of deposition by the precursor alone, or a window's upper end, is therefore no sign that it's stable. In the other limit, if its carbon can also become graphite with no barrier, which may be too easy, the precursor alone first goes on depositing at 175 °C in rev-vdW-DF2. Only bare C atoms and chains become graphite, so any other fragments can jam the face, and delay that by over 100 K.", "rev-vdW-DF2": 448.0, "r²SCAN+rVV10": 498.0, "optB88-vdW": 448.0}, {"member": "MoH2Cp2", "note": "No temperature can be given in rev-vdW-DF2, r²SCAN+rVV10, optB88-vdW and RPBE. Any metal from the precursor by itself grows at this compound face's rates, though it would soon cover the face, so such growth may be false. The precursor's carbon has no sink in the model's main runs, so any that stays shuts the face, and limits the growth by assumption. A lack of deposition by the precursor alone, or a window's upper end, is therefore no sign that it's stable. In the other limit, if its carbon can also become graphite with no barrier, which may be too easy, the precursor alone still stops up to 650 °C in rev-vdW-DF2. Other residues, or fragments that don't reach bare C, can still shut the face, so that is no sign of stability either."}], "agreement": {"margin": 25.0, "all methods": {"on_each_member's_sign": {"agree": 2, "disagree": 0}, "on_each_pair's_order": {"agree": 0, "disagree": 0, "too_close_to_tell": 1}}, "rev-vdW-DF2 against optB88-vdW": {"on_each_member's_sign": {"agree": 2, "disagree": 0}, "on_each_pair's_order": {"agree": 1, "disagree": 0}, "mean_difference": -12.5, "mean_absolute_difference_as_percent_of_the_mean_size": 2.0, "mean_absolute_difference_in_changes_between_members_as_percent_of_their_mean_size": 7.1}, "r²SCAN+rVV10 against optB88-vdW": {"on_each_member's_sign": {"agree": 2, "disagree": 0}, "on_each_pair's_order": {"agree": 0, "disagree": 0, "too_close_to_tell": 1}, "mean_difference": -112.0, "mean_absolute_difference_as_percent_of_the_mean_size": 26.1, "mean_absolute_difference_in_changes_between_members_as_percent_of_their_mean_size": 92.9}}}, {"quantity": "the width of the film's window of self-limited growth up to 400 °C, in K (25 for each temperature in it)", "methods_and_checks": ["Our own mean-field simulations of thermal ALD on one face of the film, every 25 °C from 50 to 650 °C, with rate constants from plane-wave DFT: rev-vdW-DF2's structures and vibrations, and each functional's single points. Doses are 10 Pa of the precursor for 2 s and 100 Pa of each co-reactant for 10 s. optB88-vdW is close kin to rev-vdW-DF2, and RPBE has no dispersion, which can give a molecule a false barrier to landing. The model has only the film's own surface and buries free carbon only where a quantity says so, so it can miss the decomposition that ends a real window. It assumes that by-products never return, so that an uphill cycle can run, that a dose of Si or B limits itself, and that just one layer of a compound film can react in a cycle, and mixes freely. It also assumes that H and a co-reactant's own species don't crowd the precursor's, though in DFT's layers they do. Many windows rest on that, so a note gives rev-vdW-DF2's value with shared crowding where it differs. Each cycle has its own list of steps, whose choice can change a carbon-bearing precursor's growth hundreds of times, and decide whether there is any. A full layer can jam, since a step's products need their whole size in it, which can give a false lack of growth. Growth can be very sensitive to those sizes: making one residue 7% smaller cut one cycle's a hundredfold, and giving fragments that differ only in H their own sizes, in place of one, moved some onsets by over 200 K, in several functionals alike. Growth counts as the film's where it's near its composition, the precursor doesn't go on depositing with its residues, and no one foreign solid stays favoured, with over one atom a nm² of its foreign elements on the face, through all the doses (in unlimited growth, the precursor's) of the last cycle, or of most of the last ones where they swing. One usually is after some dose, so a real film may be impure. Growth doesn't count as self-limited where a longer dose of the precursor, or of a co-reactant with Al or Zn, was found to raise the deposit steeply, to several layers. All four functionals put every checked deposition from a halide, a carbonyl or RuO4 too far uphill, by about half of its enthalpy's mean size, so a lack of growth, or etching, may be false even where they agree. This model missed our pass mark against published processes (70% of each outcome right, and temperatures within 50 K, better than guessing their median and 75% in order). So did an earlier version, whose cases guided its changes. It ran at its own doses, on flat faces, and is fitted to no case, but wasn't built blind to any. Growth counted, self-limited or not, at any temperature that the paper tried, unless one foreign solid stayed favoured. The figures are rev-vdW-DF2's. Its new cases are too few for a pass. Of 6 processes that grew the metal, it grew it in 3, but all of those are just old cases with one more dose. In 6 that grew an oxide or a nitride, it grew no metal, but nothing else either. For 7 precursors, its temperatures of decomposition were a mean 219 K from the published ones (42% of the absolute temperature; +162 K with its sign), or 120 K (23%; +40 K) if their carbon can become graphite, against 85 K for guessing their median. Many of the published ones are only upper bounds, and one is disputed. On the old cases, which are no test of the changes, it grew the metal in 19 of the 24 that did (RPBE in 4, and rev-vdW-DF2 in 2 if every adsorbate crowds every other), and wrongly in 3 of the 11 that didn't. It was off by 78 K (16%; +58 K) in 18 lowest reported temperatures of growth, against 47 K for guessing, and by 267 K (50%; +255 K) in 8 of decomposition, or 126 K (24%; +37 K) with graphite, against 86 K. Temperatures outside 50 to 650 °C count as those ends, and without graphite 9 of the 15 precursors didn't decompose below 650 °C. Most of the processes that grew the metal burn the ligands of Ru, Rh or Ir, and none confirms the model's growth from a chloride, or of a silicide or an aluminide. The model also missed our pass mark on published processes for Co, Cu, Ni, Pt, W and four nitrides, with no silicide or aluminide among them. They were listed beforehand, but the model was then changed after runs on closely related cycles, and a few weren't calculated. In rev-vdW-DF2 it grew the metal in 13 of 15 that did (7 if every adsorbate crowds every other, and 4 in RPBE), though two of those were only a Cu precursor's own decomposition. The count stayed at 13 until more of nitrogen's steps were added, which made it 14, but that came after these results had been seen, so the gain is no test. It grew the metal in just 2 of 12 more that had been set aside as poorer tests. It grew a conducting nitride in 2 of 10 that did, and only from 450 °C. Of 28 that gave an oxide, another nitride or nothing, it wrongly grew the conductor in 11 (4 with that crowding), and nothing in 14. With O₂ or O₃ as the only co-reactant, all 12 processes of Co, Cu, Ni and W really gave oxides, but it gave the metal in 7. It was off by a mean 122 K (23% of the absolute temperature; +89 K with its sign) in 11 lowest reported temperatures of growth, most of all on the nitrides, against 79 K for guessing their median. In 11 temperatures of decomposition, many only bounds and none on Cu or Ni, it was off by 264 K (51%; +264 K), or 135 K (26%; +84 K) with graphite, against 66 K. Those figures count as 650 °C the 2 that didn't grow below that, and the 7 that didn't decompose (1 with graphite)."], "members": [{"member": "Mo((CH3)3CN)2(N(CH3)2)2", "note": "Any metal from the precursor by itself grows at this compound face's rates, though it would soon cover the face, so such growth may be false. The precursor's carbon has no sink in the model's main runs, so any that stays shuts the face, and limits the growth by assumption. A lack of deposition by the precursor alone, or a window's upper end, is therefore no sign that it's stable. In the other limit, if its carbon can also become graphite with no barrier, which may be too easy, the precursor alone first goes on depositing at 500 °C in rev-vdW-DF2. Only bare C atoms and chains become graphite, so any other fragments can jam the face, and delay that by over 100 K. Near or below the simulated amounts of N* and Si*, DFT's layers rebuild the face or react, so their saturation is unsure, and a real face may go on reacting.", "rev-vdW-DF2": 0.0, "r²SCAN+rVV10": 0.0, "optB88-vdW": 0.0, "RPBE": 0.0}, {"member": "Mo(C6H6)2", "note": "With shared crowding, 0 K. At 400 °C rev-vdW-DF2 favours solid SiC after Mo(C6H6)2, by 0.67 eV an atom. The model keeps such atoms on top, for another dose to remove, so a real film may be less pure, or that solid. Any metal from the precursor by itself grows at this compound face's rates, though it would soon cover the face, so such growth may be false. The precursor's carbon has no sink in the model's main runs, so any that stays shuts the face, and limits the growth by assumption. A lack of deposition by the precursor alone, or a window's upper end, is therefore no sign that it's stable. In the other limit, if its carbon can also become graphite with no barrier, which may be too easy, the precursor alone still stops up to 650 °C in rev-vdW-DF2. Other residues, or fragments that don't reach bare C, can still shut the face, so that is no sign of stability either. Near or below the simulated amounts of Si*, DFT's layers rebuild the face or react, so their saturation is unsure, and a real face may go on reacting.", "rev-vdW-DF2": 50.0, "r²SCAN+rVV10": 0.0, "optB88-vdW": 50.0, "RPBE": 0.0}, {"member": "Mo(CO)6", "note": "The precursor's carbon has no sink in the model's main runs, so any that stays shuts the face, and limits the growth by assumption. A lack of deposition by the precursor alone, or a window's upper end, is therefore no sign that it's stable. In the other limit, if its carbon can also become graphite with no barrier, which may be too easy, the precursor alone still stops up to 650 °C in rev-vdW-DF2. Other residues, or fragments that don't reach bare C, can still shut the face, so that is no sign of stability either. Near or below the simulated amounts of Si*, DFT's layers rebuild the face or react, so their saturation is unsure, and a real face may go on reacting.", "rev-vdW-DF2": 0.0, "r²SCAN+rVV10": 0.0, "optB88-vdW": 0.0, "RPBE": 0.0}, {"member": "Mo(N(CH3)2)4", "note": "Any metal from the precursor by itself grows at this compound face's rates, though it would soon cover the face, so such growth may be false. The precursor's carbon has no sink in the model's main runs, so any that stays shuts the face, and limits the growth by assumption. A lack of deposition by the precursor alone, or a window's upper end, is therefore no sign that it's stable. In the other limit, if its carbon can also become graphite with no barrier, which may be too easy, the precursor alone first goes on depositing at 175 °C in rev-vdW-DF2. Only bare C atoms and chains become graphite, so any other fragments can jam the face, and delay that by over 100 K.", "rev-vdW-DF2": 0.0, "r²SCAN+rVV10": 0.0, "optB88-vdW": 0.0, "RPBE": 0.0}, {"member": "Mo(PF3)6", "note": "Near or below the simulated amounts of Si*, DFT's layers rebuild the face or react, so their saturation is unsure, and a real face may go on reacting.", "rev-vdW-DF2": 0.0, "r²SCAN+rVV10": 0.0, "optB88-vdW": 0.0, "RPBE": 0.0}, {"member": "MoBr4", "note": "With shared crowding, 0 K. At 400 °C, in most or all of the last cycles, rev-vdW-DF2 favours solid MoBr2 after MoBr4, by 0.07 eV an atom. The model keeps such atoms on top, for another dose to remove, so a real film may be less pure, or that solid. Any metal from the precursor by itself grows at this compound face's rates, though it would soon cover the face, so such growth may be false. MoBr3 leaves as fast as its vapour pressure in the model allows at 400 °C in r²SCAN+rVV10. That rate is an upper bound, and the pressure can be several powers of ten off, so any etching, onset or end of growth there is unsure. At 400 °C in rev-vdW-DF2; 425 °C in optB88-vdW the cycles don't settle, but swing, and their mean is given. Such swings need the model's uniform layer, and may not be real. Up to 400 °C the film is etched as MoBr3 in only some functionals (400 °C in RPBE), so that may be their error. At 400 °C that gas's vapour pressure is about 1e-4 Pa in rev-vdW-DF2, 1e-5 Pa in r²SCAN+rVV10, 1e-4 Pa in optB88-vdW and 1e8 Pa in RPBE. In rev-vdW-DF2 at 350 to 400 °C a dose converts or removes nearly all of the main solid in the one layer within reach, so with a deeper reach it might go on.", "rev-vdW-DF2": 25.0, "r²SCAN+rVV10": 0.0, "optB88-vdW": 0.0, "RPBE": 0.0}, {"member": "MoCl4", "note": "With shared crowding, 0 K. At 350 °C rev-vdW-DF2 favours solid MoCl2 after MoCl4, by 0.08 eV an atom. The model keeps such atoms on top, for another dose to remove, so a real film may be less pure, or that solid. In rev-vdW-DF2 at 300 to 400 °C a dose converts or removes nearly all of the main solid in the one layer within reach, so with a deeper reach it might go on. Near or below the simulated amounts of Si*, DFT's layers rebuild the face or react, so their saturation is unsure, and a real face may go on reacting.", "rev-vdW-DF2": 125.0, "r²SCAN+rVV10": 50.0, "optB88-vdW": 100.0, "RPBE": 0.0}, {"member": "MoCl5", "note": "In rev-vdW-DF2 at 200 to 400 °C a dose converts or removes nearly all of the main solid in the one layer within reach, so with a deeper reach it might go on. Near or below the simulated amounts of Cl* and Si*, DFT's layers rebuild the face or react, so their saturation is unsure, and a real face may go on reacting.", "rev-vdW-DF2": 0.0, "r²SCAN+rVV10": 0.0, "optB88-vdW": 0.0, "RPBE": 0.0}, {"member": "MoF5", "note": "Any metal from the precursor by itself grows at this compound face's rates, though it would soon cover the face, so such growth may be false. MoF4 leaves as fast as its vapour pressure in the model allows at 100 to 175 °C in rev-vdW-DF2; 200 to 275 °C in r²SCAN+rVV10; 150 to 275 °C in optB88-vdW. That rate is an upper bound, and the pressure can be several powers of ten off, so any etching, onset or end of growth there is unsure. Growth counts as self-limited at 525 to 650 °C in rev-vdW-DF2; 425 to 650 °C in r²SCAN+rVV10; 425 to 650 °C in optB88-vdW, though it's unlimited at a lower temperature. Only thresholds tell the two apart, so it may still rise in step with the dose. At 450 °C in optB88-vdW the cycles don't settle, but swing, and their mean is given. Such swings need the model's uniform layer, and may not be real. Near or below the simulated amounts of F*, DFT's layers rebuild the face or react, so their saturation is unsure, and a real face may go on reacting.", "rev-vdW-DF2": 0.0, "r²SCAN+rVV10": 0.0, "optB88-vdW": 0.0, "RPBE": 0.0}, {"member": "MoF6", "note": "With shared crowding, 0 K. In rev-vdW-DF2 at 400 °C a dose converts or removes nearly all of the main solid in the one layer within reach, so with a deeper reach it might go on. Near or below the simulated amounts of F* and Si*, DFT's layers rebuild the face or react, so their saturation is unsure, and a real face may go on reacting.", "rev-vdW-DF2": 25.0, "r²SCAN+rVV10": 0.0, "optB88-vdW": 0.0, "RPBE": 0.0}, {"member": "MoH2Cp2", "note": "Any metal from the precursor by itself grows at this compound face's rates, though it would soon cover the face, so such growth may be false. The precursor's carbon has no sink in the model's main runs, so any that stays shuts the face, and limits the growth by assumption. A lack of deposition by the precursor alone, or a window's upper end, is therefore no sign that it's stable. In the other limit, if its carbon can also become graphite with no barrier, which may be too easy, the precursor alone still stops up to 650 °C in rev-vdW-DF2. Other residues, or fragments that don't reach bare C, can still shut the face, so that is no sign of stability either. Near or below the simulated amounts of Si*, DFT's layers rebuild the face or react, so their saturation is unsure, and a real face may go on reacting.", "rev-vdW-DF2": 0.0, "r²SCAN+rVV10": 0.0, "optB88-vdW": 0.0, "RPBE": 0.0}, {"member": "MoI4", "note": "Any metal from the precursor by itself grows at this compound face's rates, though it would soon cover the face, so such growth may be false. MoI3 leaves as fast as its vapour pressure in the model allows at 425 °C in r²SCAN+rVV10. That rate is an upper bound, and the pressure can be several powers of ten off, so any etching, onset or end of growth there is unsure. In rev-vdW-DF2 MoI4's dose is over 10,000 times its vapour pressure at 50 to 75 °C, so it would probably just condense there. The model doesn't let it, so any growth there may be false. At 375 to 400 °C in optB88-vdW the cycles don't settle, but swing, and their mean is given. Such swings need the model's uniform layer, and may not be real. In rev-vdW-DF2 at 325 to 400 °C a dose converts or removes nearly all of the main solid in the one layer within reach, so with a deeper reach it might go on.", "rev-vdW-DF2": 0.0, "r²SCAN+rVV10": 0.0, "optB88-vdW": 0.0, "RPBE": 0.0}, {"member": "MoO2Br2", "note": "SiO leaves as fast as its vapour pressure in the model allows at 550 to 650 °C in rev-vdW-DF2; 550 to 650 °C in optB88-vdW; 425 to 475 °C in RPBE. That rate is an upper bound, and the pressure can be several powers of ten off, so any etching, onset or end of growth there is unsure. Near or below the simulated amounts of O* and Si*, DFT's layers rebuild the face or react, so their saturation is unsure, and a real face may go on reacting.", "rev-vdW-DF2": 0.0, "r²SCAN+rVV10": 0.0, "optB88-vdW": 0.0, "RPBE": 0.0}, {"member": "MoO2Cl2", "note": "SiO leaves as fast as its vapour pressure in the model allows at 550 to 650 °C in rev-vdW-DF2; 550 to 650 °C in optB88-vdW; 425 to 500 °C in RPBE. That rate is an upper bound, and the pressure can be several powers of ten off, so any etching, onset or end of growth there is unsure. Near or below the simulated amounts of O* and Si*, DFT's layers rebuild the face or react, so their saturation is unsure, and a real face may go on reacting.", "rev-vdW-DF2": 0.0, "r²SCAN+rVV10": 0.0, "optB88-vdW": 0.0, "RPBE": 0.0}, {"member": "MoOCl4", "note": "SiO leaves as fast as its vapour pressure in the model allows at 550 to 650 °C in rev-vdW-DF2; 550 to 650 °C in optB88-vdW; 425 to 475 °C in RPBE. That rate is an upper bound, and the pressure can be several powers of ten off, so any etching, onset or end of growth there is unsure. Up to 400 °C the film is etched as MoOCl3 in only some functionals (175 to 400 °C in RPBE), so that may be their error. Near or below the simulated amounts of Cl*, O* and Si*, DFT's layers rebuild the face or react, so their saturation is unsure, and a real face may go on reacting.", "rev-vdW-DF2": 0.0, "r²SCAN+rVV10": 0.0, "optB88-vdW": 0.0, "RPBE": 0.0}], "agreement": {"margin": 25.0, "all methods but RPBE": {"on_each_member's_sign": {"agree": 1, "disagree": 0, "too_close_to_tell": 14}, "on_each_pair's_order": {"agree": 14, "disagree": 0, "too_close_to_tell": 91}}, "all methods": {"on_each_member's_sign": {"agree": 0, "disagree": 0, "too_close_to_tell": 15}, "on_each_pair's_order": {"agree": 0, "disagree": 0, "too_close_to_tell": 105}}, "r²SCAN+rVV10 against rev-vdW-DF2": {"on_each_member's_sign": {"agree": 1, "disagree": 0, "too_close_to_tell": 14}, "on_each_pair's_order": {"agree": 14, "disagree": 0, "too_close_to_tell": 91}, "mean_difference": -11.7, "mean_absolute_difference_as_percent_of_the_mean_size": null, "mean_absolute_difference_in_changes_between_members_as_percent_of_their_mean_size": 75.0}, "optB88-vdW against rev-vdW-DF2": {"on_each_member's_sign": {"agree": 2, "disagree": 0, "too_close_to_tell": 13}, "on_each_pair's_order": {"agree": 25, "disagree": 0, "too_close_to_tell": 80}, "mean_difference": -5.0, "mean_absolute_difference_as_percent_of_the_mean_size": null, "mean_absolute_difference_in_changes_between_members_as_percent_of_their_mean_size": 32.1}, "RPBE against rev-vdW-DF2": {"on_each_member's_sign": {"agree": 0, "disagree": 0, "too_close_to_tell": 15}, "on_each_pair's_order": {"agree": 0, "disagree": 0, "too_close_to_tell": 105}, "mean_difference": -15.0, "mean_absolute_difference_as_percent_of_the_mean_size": null, "mean_absolute_difference_in_changes_between_members_as_percent_of_their_mean_size": 100.0}}}]}